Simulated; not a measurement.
{"series": "Thermal ALD from MoO2Br2 and Si3H8", "what_changes": "the film or its face", "about": "These values are gathered from the members' own records, and the series may have further members that aren't given here. A pair of members is compared in the methods that have both. The methods disagree on it if two put it in opposite orders, each by more than any stated margin, and it's otherwise too close to tell if one is within that margin. Signs are counted likewise. A percentage is null where the mean size is within the margin. Agreement between methods doesn't show that they're right.", "quantities": [{"quantity": "the width of the film's window of self-limited growth up to 400 °C, in K (25 for each temperature in it)", "methods_and_checks": ["Our own mean-field simulations of thermal ALD on one face of the film, every 25 °C from 50 to 650 °C, with rate constants from plane-wave DFT: rev-vdW-DF2's structures and vibrations, and each functional's single points. Doses are 10 Pa of the precursor for 2 s and 100 Pa of each co-reactant for 10 s. optB88-vdW is close kin to rev-vdW-DF2, and RPBE has no dispersion, which can give a molecule a false barrier to landing. The model has only the film's own surface and buries free carbon only where a quantity says so, so it can miss the decomposition that ends a real window. It assumes that by-products never return, so that an uphill cycle can run, that a dose of Si or B limits itself, and that just one layer of a compound film can react in a cycle, and mixes freely. It also assumes that H and a co-reactant's own species don't crowd the precursor's, though in DFT's layers they do. Many windows rest on that, so a note gives rev-vdW-DF2's value with shared crowding where it differs. Each cycle has its own list of steps, whose choice can change a carbon-bearing precursor's growth hundreds of times, and decide whether there is any. A full layer can jam, since a step's products need their whole size in it, which can give a false lack of growth. Growth can be very sensitive to those sizes: making one residue 7% smaller cut one cycle's a hundredfold, and giving fragments that differ only in H their own sizes, in place of one, moved some onsets by over 200 K, in several functionals alike. Growth counts as the film's where it's near its composition, the precursor doesn't go on depositing with its residues, and no one foreign solid stays favoured, with over one atom a nm² of its foreign elements on the face, through all the doses (in unlimited growth, the precursor's) of the last cycle, or of most of the last ones where they swing. One usually is after some dose, so a real film may be impure. Growth doesn't count as self-limited where a longer dose of the precursor, or of a co-reactant with Al or Zn, was found to raise the deposit steeply, to several layers. All four functionals put every checked deposition from a halide, a carbonyl or RuO4 too far uphill, by about half of its enthalpy's mean size, so a lack of growth, or etching, may be false even where they agree. This model missed our pass mark against published processes (70% of each outcome right, and temperatures within 50 K, better than guessing their median and 75% in order). So did an earlier version, whose cases guided its changes. It ran at its own doses, on flat faces, and is fitted to no case, but wasn't built blind to any. Growth counted, self-limited or not, at any temperature that the paper tried, unless one foreign solid stayed favoured. The figures are rev-vdW-DF2's. Its new cases are too few for a pass. Of 6 processes that grew the metal, it grew it in 3, but all of those are just old cases with one more dose. In 6 that grew an oxide or a nitride, it grew no metal, but nothing else either. For 7 precursors, its temperatures of decomposition were a mean 219 K from the published ones (42% of the absolute temperature; +162 K with its sign), or 120 K (23%; +40 K) if their carbon can become graphite, against 85 K for guessing their median. Many of the published ones are only upper bounds, and one is disputed. On the old cases, which are no test of the changes, it grew the metal in 19 of the 24 that did (RPBE in 4, and rev-vdW-DF2 in 2 if every adsorbate crowds every other), and wrongly in 3 of the 11 that didn't. It was off by 78 K (16%; +58 K) in 18 lowest reported temperatures of growth, against 47 K for guessing, and by 267 K (50%; +255 K) in 8 of decomposition, or 126 K (24%; +37 K) with graphite, against 86 K. Temperatures outside 50 to 650 °C count as those ends, and without graphite 9 of the 15 precursors didn't decompose below 650 °C. Most of the processes that grew the metal burn the ligands of Ru, Rh or Ir, and none confirms the model's growth from a chloride, or of a silicide or an aluminide. The model also missed our pass mark on published processes for Co, Cu, Ni, Pt, W and four nitrides, with no silicide or aluminide among them. They were listed beforehand, but the model was then changed after runs on closely related cycles, and a few weren't calculated. In rev-vdW-DF2 it grew the metal in 13 of 15 that did (7 if every adsorbate crowds every other, and 4 in RPBE), though two of those were only a Cu precursor's own decomposition. The count stayed at 13 until more of nitrogen's steps were added, which made it 14, but that came after these results had been seen, so the gain is no test. It grew the metal in just 2 of 12 more that had been set aside as poorer tests. It grew a conducting nitride in 2 of 10 that did, and only from 450 °C. Of 28 that gave an oxide, another nitride or nothing, it wrongly grew the conductor in 11 (4 with that crowding), and nothing in 14. With O₂ or O₃ as the only co-reactant, all 12 processes of Co, Cu, Ni and W really gave oxides, but it gave the metal in 7. It was off by a mean 122 K (23% of the absolute temperature; +89 K with its sign) in 11 lowest reported temperatures of growth, most of all on the nitrides, against 79 K for guessing their median. In 11 temperatures of decomposition, many only bounds and none on Cu or Ni, it was off by 264 K (51%; +264 K), or 135 K (26%; +84 K) with graphite, against 66 K. Those figures count as 650 °C the 2 that didn't grow below that, and the 7 that didn't decompose (1 with graphite)."], "members": [{"member": "Mo₃Si(110)", "note": "SiO leaves as fast as its vapour pressure in the model allows at 550 to 650 °C in rev-vdW-DF2; 550 to 650 °C in optB88-vdW; 425 to 550 °C in RPBE. That rate is an upper bound, and the pressure can be several powers of ten off, so any etching, onset or end of growth there is unsure. Near or below the simulated amounts of O*, DFT's layers rebuild the face or react, so their saturation is unsure, and a real face may go on reacting.", "rev-vdW-DF2": 0.0, "r²SCAN+rVV10": 0.0, "optB88-vdW": 0.0, "RPBE": 0.0}, {"member": "Mo₅Si₃(110)", "note": "MoOBr2 or SiO leaves as fast as its vapour pressure in the model allows at 550 to 650 °C in rev-vdW-DF2; 375 °C in r²SCAN+rVV10; 550 to 650 °C in optB88-vdW; 425 to 550 °C in RPBE. That rate is an upper bound, and the pressure can be several powers of ten off, so any etching, onset or end of growth there is unsure. Near or below the simulated amounts of O*, DFT's layers rebuild the face or react, so their saturation is unsure, and a real face may go on reacting.", "rev-vdW-DF2": 0.0, "r²SCAN+rVV10": 0.0, "optB88-vdW": 0.0, "RPBE": 0.0}, {"member": "hexagonal MoSi₂(10-11)", "note": "MoOBr3 or SiO leaves as fast as its vapour pressure in the model allows at 550 to 650 °C in rev-vdW-DF2; 75 and 550 to 650 °C in optB88-vdW; 425 °C in RPBE. That rate is an upper bound, and the pressure can be several powers of ten off, so any etching, onset or end of growth there is unsure. Near or below the simulated amounts of O*, DFT's layers rebuild the face or react, so their saturation is unsure, and a real face may go on reacting.", "rev-vdW-DF2": 0.0, "r²SCAN+rVV10": 0.0, "optB88-vdW": 0.0, "RPBE": 0.0}, {"member": "tetragonal MoSi₂(110)", "note": "MoO2Br or SiO leaves as fast as its vapour pressure in the model allows at 550 to 650 °C in rev-vdW-DF2; 500 and 550 to 650 °C in optB88-vdW; 425 to 550 °C in RPBE. That rate is an upper bound, and the pressure can be several powers of ten off, so any etching, onset or end of growth there is unsure.", "rev-vdW-DF2": 0.0, "r²SCAN+rVV10": 0.0, "optB88-vdW": 0.0, "RPBE": 0.0}, {"member": "tetragonal MoSi₂(112)", "note": "SiO leaves as fast as its vapour pressure in the model allows at 550 to 650 °C in rev-vdW-DF2; 550 to 650 °C in optB88-vdW; 450 °C in RPBE. That rate is an upper bound, and the pressure can be several powers of ten off, so any etching, onset or end of growth there is unsure. Near or below the simulated amounts of O*, DFT's layers rebuild the face or react, so their saturation is unsure, and a real face may go on reacting.", "rev-vdW-DF2": 0.0, "r²SCAN+rVV10": 0.0, "optB88-vdW": 0.0, "RPBE": 0.0}], "agreement": {"margin": 25.0, "all methods but RPBE": {"on_each_member's_sign": {"agree": 0, "disagree": 0, "too_close_to_tell": 5}, "on_each_pair's_order": {"agree": 0, "disagree": 0, "too_close_to_tell": 10}}, "all methods": {"on_each_member's_sign": {"agree": 0, "disagree": 0, "too_close_to_tell": 5}, "on_each_pair's_order": {"agree": 0, "disagree": 0, "too_close_to_tell": 10}}, "r²SCAN+rVV10 against rev-vdW-DF2": {"on_each_member's_sign": {"agree": 0, "disagree": 0, "too_close_to_tell": 5}, "on_each_pair's_order": {"agree": 0, "disagree": 0, "too_close_to_tell": 10}, "mean_difference": 0.0, "mean_absolute_difference_as_percent_of_the_mean_size": null, "mean_absolute_difference_in_changes_between_members_as_percent_of_their_mean_size": null}, "optB88-vdW against rev-vdW-DF2": {"on_each_member's_sign": {"agree": 0, "disagree": 0, "too_close_to_tell": 5}, "on_each_pair's_order": {"agree": 0, "disagree": 0, "too_close_to_tell": 10}, "mean_difference": 0.0, "mean_absolute_difference_as_percent_of_the_mean_size": null, "mean_absolute_difference_in_changes_between_members_as_percent_of_their_mean_size": null}, "RPBE against rev-vdW-DF2": {"on_each_member's_sign": {"agree": 0, "disagree": 0, "too_close_to_tell": 5}, "on_each_pair's_order": {"agree": 0, "disagree": 0, "too_close_to_tell": 10}, "mean_difference": 0.0, "mean_absolute_difference_as_percent_of_the_mean_size": null, "mean_absolute_difference_in_changes_between_members_as_percent_of_their_mean_size": null}}}]}